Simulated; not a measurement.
{"formula": "RuW2Se4", "space_group": "P-1", "property": "orbital make-up of the electronic states", "method": {"name": "r²SCAN, with Löwdin's projections of the states", "program": "our DFT code", "known_error": "In our tests on 61 crystals, our DFT code and VASP agreed within 0.05 eV on a centre and 1 point on a share nine times in ten, but another choice of orbitals often changes a share by 10 to 60% of itself, and typically moves a centre by 0.1 eV, or by 0.3 for an early metal's d and 0.7 for a metal's p."}, "notes": ["Our DFT code projects the states on free atoms' orbitals, made orthogonal by Löwdin's method, and our own script averages over energy, so counts and shares are approximate.", "A shell's centre is the mean energy of the middle 80% of its filled states, over all its element's atoms, and its marks are the means around their 10% and 90% points. Its count includes its share of the bonds, so a formally empty shell has one too.", "Energies are from the valence-band top, and states are counted down to −12 eV, or −17 for W 5d and Se 4p. A shell may have gaps between its marks, so its centre is a mean and needn't be a level. Weight in a distant band can pull a mark far out, and the centre too.", "The shares of the highest filled and the lowest empty state are means over any states that are degenerate with them. Those within 0.3 eV can differ, since a flatter band nearby can outweigh that state.", "The rest of the states lies in shells that aren't named, such as most elements' outer s, or in no orbital, as between the atoms. Most metals' empty p shells aren't projected on, so their neighbours' counts and shares take in part of that weight.", "These states are calculated without spin–orbit coupling, which would split Se 4p and W 5d."], "values": {"filled_shells": {"Ru 4d": {"electrons_per_atom": 7.0, "centre_eV": -3.05, "lower_mark_eV": -5.6, "upper_mark_eV": -1.0}, "W 5d": {"electrons_per_atom": 4.9, "centre_eV": -3.07, "lower_mark_eV": -7.1, "upper_mark_eV": -0.8}, "Se 4p": {"electrons_per_atom": 4.3, "centre_eV": -3.54, "lower_mark_eV": -5.9, "upper_mark_eV": -1.2}}, "shares_within_0.3_eV_of_the_valence_band_top_percent": {"W 5d": 59, "Se 4p": 27, "Ru 4d": 10, "the rest": 4}, "shares_within_0.3_eV_of_the_conduction_band_bottom_percent": {"Ru 4d": 38, "W 5d": 33, "Se 4p": 22, "the rest": 7}, "shares_of_the_highest_filled_state_percent": {"W 5d": 57, "Se 4p": 30, "Ru 4d": 8, "the rest": 4}, "shares_of_the_lowest_empty_state_percent": {"Ru 4d": 48, "W 5d": 40, "Se 4p": 6, "the rest": 7}}, "structure": {"cell": {"a": 6.695, "b": 6.688, "c": 6.844, "alpha": 94.29, "beta": 92.15, "gamma": 94.02}, "sites": [["Ru", "2i", 0.0899, 0.4492, 0.2634], ["W", "2i", 0.0418, 0.2358, 0.9101], ["W", "2i", 0.2633, 0.5847, 0.9485], ["Se", "2i", 0.1276, 0.8717, 0.7701], ["Se", "2i", 0.217, 0.3774, 0.6194], ["Se", "2i", 0.2881, 0.7789, 0.2833], ["Se", "2i", 0.3703, 0.2677, 0.1213]], "relaxed_in": "r²SCAN", "starting_structure": "a guess, made by putting other elements into another crystal's structure, and relaxing or resizing it with learned potentials"}, "ground_state": {"method": "r²SCAN", "program": "our DFT code", "energy_above_hull_meV_per_atom": 0, "magnetic_order": "none"}, "notes_on_the_results": {"notes": ["The remaining notes are on the crystal's structure and ground state.", "At its size, the gap in r²SCAN is typically 20 to 40% too narrow, by our tests, and can be under half the real one."]}, "run_times": {"this_property": ["Our DFT code, r²SCAN single point with density of states (14 atoms, 5×5×5 k-mesh, 648-point k-mesh for the density of states): 81 s on 16 vCPUs (AMD EPYC)."]}}